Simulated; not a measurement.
{"material": "Pm-3m ScAl₃(100) on Fm-3m PbS(100)", "family": "metals on semiconductors and insulators", "design": {"substrate": "PbS", "film": "ScAl3", "fit": 1}, "method": "One abrupt interface between two stoichiometric slabs in vacuum, at 0 K, with the film strained to the substrate. Indices are on the axes of each space group's standard setting. Each crystal was relaxed beforehand in r²SCAN+rVV10 in VASP. The learned potential PET-MAD ranked its faces and endings, and with D3 chose the arrangement, and but for magnetic metals and some other magnets set the film's thinning and inner displacements and each slab's far face, which DFT holds as they are. r²SCAN+rVV10 in our DFT code (PAW, 480 eV, dipole correction) relaxed up to 6 Å on each side of the interface, and the same atoms of each slab alone, for up to three pairs of endings. The values are those of the pair with the highest work of separation less the cost of its two cuts, which is the potential's less what the bare slabs gain in DFT. Band edges are those of the unstrained bulk crystals in HSE06, plus any spin–orbit shift, lined up by the atoms' potentials in each slab's middle, and followed to the interface along any field there. The spin–orbit shifts of PbS are HSE06's own, on that build. They're how far the whole zone's edges move, against the mean potential, when the coupling is turned on.", "check_against_measurements": {"summary": "The barriers were compared with published measurements on 249 pairs, whatever face was measured and with a pair's two barriers related by its measured gap, and were 0.45 eV off for electrons and 0.53 for holes (root mean square), with the largest misses on wide gaps. Their differences between two substrates under one metal beat predicting none, though for electrons only narrowly without the gaps of over 5 eV, but those between two metals on one substrate didn't: they were 0.44 eV off against 0.38, though 70% of those measured at 0.2 eV or more had the right sign. The works were compared with those of 62 pairs, mostly from liquid drops on ceramics or glass and then raised by 28% (the median by which the solid metals' calculated surface energies exceed their liquids' measured surface tensions), and were 0.76 J/m² too high on average, most of all on nitrides, SiC and diamond, and their differences were worse than predicting none (1.04 against 0.54 J/m²). The dipole is unchecked. Where two metals' barriers were calculated to differ by 0.65 eV or more, the measured difference was typically a third of that, so a ranking of metals is the calculation's, and may not hold in real contacts. The 25 electron barriers that were calculated at 0.6 eV or less, with 1.5 eV or more for holes, were 0.5 eV too low on average. About a fifth of the library was added after this comparison: most of its magnets, ordered alloys and semimetals, every crystal of over 24 atoms, and those with Pr, Nd or a noble gas. Eleven electron barriers with those metals, seven of them Cr's, were then 0.77 eV off, or 0.43 without Cr on BN, which was 2.2 eV too low. Three more were stopped unfinished.", "properties": {"electron barrier": {"bar": "missed, with an error in a change of substrate of 0.63 eV, against a bar of 0.40 and 1.31 for predicting no change", "least_change_taken_as_resolved": "0.65 eV"}, "hole barrier": {"bar": "missed, with an error in a change of substrate of 0.80 eV, against a bar of 0.40 and 1.71 for predicting no change", "least_change_taken_as_resolved": "0.8 eV"}}, "failed": {"a barrier's change between two metals on one substrate": "an error of 0.44 eV, against a bar of 0.40 and 0.38 for predicting no change", "work of separation": "an error in a change of 1.04 J/m², against a bar of 0.45 and 0.54 for predicting no change"}}, "known_limit": "Against measurements of liquid metals on crystals with a gap, this method's works of separation did worse than predicting no change. They are those of ideal, clean faces, and can be many times the measured ones, above all on diamond, SiC and nitrides. Our DFT code often warns that a k-mesh, which is shifted off Γ, lacks the crystal's symmetry. For 107 bulk crystals with that warning, the HSE06 gaps were within 0.1 eV of VASP's. Its effect on the slabs is untested.", "warnings": ["Nothing tests how far the two crystals would react in time, or whether this interface could be grown. Other faces, endings or oxygen contents can give very different values."], "caution": "Some of these results are doubtful; see the notes after them.", "substrate": {"formula": "PbS", "space_group": "Fm-3m", "lattice_lengths_A": [5.944, 5.944, 5.944], "face": "(100)", "cells_in_the_ending": 1, "outer_planes_before_relaxing": "PbS, PbS at 3.0 Å", "on_the_relaxed_bare_face": "each element's outermost atom lies at a depth of 0.0 Å for Pb and 0.1 Å for S", "hse06_gap_eV": 0.3, "r2scan_rvv10_gap_without_spin_orbit_coupling_eV": 0.59, "spin_orbit_coupling_included": true, "bare_ionisation_energy_eV": 4.4, "bare_electron_affinity_eV": 4.1}, "film": {"formula": "ScAl3", "space_group": "Pm-3m", "lattice_lengths_A": [4.079, 4.079, 4.079], "face": "(100)", "cells_in_the_ending": 1, "outer_planes_before_relaxing": "ScAl, Al₂ at 2.0 Å", "on_the_relaxed_bare_face": "each element's outermost atom lies at a depth of 0.0 Å for Sc and 0.1 Å for Al", "note": "The lattice lengths are the unstrained crystal's, and the bare levels the strained film's.", "bare_work_function_eV": 3.86}, "fit": "1 cell of ScAl₃(100) on 1 of PbS(100), with [001] along [011], in 17.7 Å² and 28 atoms; the film is strained by +3.0% and +3.0% in the plane and −1.8% along its normal", "values": {"electron_barrier_eV": null, "hole_barrier_eV": null, "work_of_separation_J_per_m2": 1.67, "shortest_distance_across_A": 2.51, "interface_dipole_eV": null}, "standard_errors": {"electron_barrier_eV": null, "hole_barrier_eV": null, "interface_dipole_eV": null}, "definitions": {"electron_barrier_eV": "The substrate's conduction edge less the Fermi level.", "hole_barrier_eV": "The Fermi level less the substrate's valence edge.", "work_of_separation_J_per_m2": "The energy to part the interface into two relaxed slabs, with the film still strained.", "shortest_distance_across_A": "The shortest distance between an atom of the substrate and one of the film.", "interface_dipole_eV": "How far joining raises the film's levels against the substrate's, from where a common vacuum level puts them.", "standard_errors": "Rough allowances for tied endings, a field in a slab, charge in r²SCAN's bands or a semimetal's gap on the k-mesh. They aren't statistical, and leave out the method's own error."}, "search": ["the learned potential PET-MAD, with D3's dispersion, relaxed 32 placings of 2 pairs of endings, and has a work of separation of 1.66 J/m² for this one", "PbS ends, before relaxing and in one cell of its face, in PbS, PbS at 3.0 Å", "ScAl₃ ends, before relaxing and in one cell of its face, in ScAl, Al₂ at 2.0 Å"], "other_endings": null, "bonding": "shortest distance across 2.51 Å (Sc–S, the film's atom first); contacts within 1.17 times their covalent radii and 0.7 Å of both atoms' shortest: Sc–S 5.7 per nm² at 2.51 Å, Al–Pb 5.7 per nm² at 2.95 Å", "structure": {"cell_A": [[4.203, 0.0, 0.0], [0.0, 4.203, 0.0], [0.0, 0.0, 48.0]], "symbols": "Pb S Pb S Pb S Pb S Pb S Pb S Pb S Pb S Al Al Sc Al Al Al Sc Al Al Al Sc Al", "substrate_atoms": 16, "positions_from_the_learned_potential_A": [[2.11, 2.1, 7.17], [0.01, 0.01, 7.21], [0.0, 4.2, 9.99], [2.11, 2.1, 9.94], [2.1, 2.1, 13.1], [0.0, 0.0, 13.1], [0.0, 0.0, 16.07], [2.1, 2.1, 16.07], [2.1, 2.1, 19.04], [0.0, 0.0, 19.04], [0.0, 0.0, 22.01], [2.1, 2.1, 22.01], [2.09, 2.08, 24.92], [0.02, 0.0, 24.88], [4.19, 4.16, 28.13], [2.09, 2.05, 28.13], [4.19, 2.04, 40.83], [2.1, 4.13, 40.83], [2.09, 2.03, 38.79], [4.2, 4.14, 38.86], [4.2, 2.04, 36.81], [2.09, 4.13, 36.81], [2.09, 2.04, 34.81], [4.2, 4.14, 34.78], [4.19, 2.04, 32.77], [2.09, 4.14, 32.77], [2.09, 2.04, 30.64], [4.19, 4.14, 31.03]], "relaxed_positions_A": [[2.11, 2.1, 7.17], [0.01, 0.01, 7.21], [0.0, 4.2, 9.99], [2.11, 2.1, 9.94], [2.1, 2.1, 13.1], [0.0, 0.0, 13.1], [0.0, 0.0, 16.07], [2.1, 2.1, 16.07], [2.1, 2.1, 19.04], [0.0, 0.0, 19.04], [0.0, 0.0, 22.01], [2.1, 2.1, 22.01], [2.09, 2.09, 24.9], [0.0, 0.01, 24.88], [4.19, 4.15, 28.08], [2.09, 2.05, 28.14], [4.19, 2.05, 40.86], [2.1, 4.14, 40.86], [2.09, 2.04, 38.82], [4.19, 4.15, 38.89], [4.2, 2.05, 36.83], [2.09, 4.15, 36.83], [2.09, 2.05, 34.8], [4.19, 4.15, 34.79], [4.19, 2.05, 32.78], [2.09, 4.15, 32.78], [2.09, 2.05, 30.64], [4.19, 4.15, 31.03]], "largest_force_eV_per_A": 0.007}, "notes_on_the_results": {"warnings": ["Spin–orbit coupling may close or invert PbS's gap, so its edges may be out by a few tenths of an eV.", "The comparison with measurements had no search of the whole zone, and took every spin–orbit shift from r²SCAN, so it doesn't test how the edges of PbS are found here."], "why_null": "Values of electron_barrier_eV, hole_barrier_eV, interface_dipole_eV and other_endings that aren't known to be sound are left out."}, "run_times": ["structure search with the learned potential PET-MAD and D3 (28 atoms): 88 s on 16 vCPUs (AMD EPYC).", "r²SCAN+rVV10 potentials and edges of a bulk crystal in our DFT code (2 atoms): 5 s on 16 vCPUs (AMD EPYC).", "HSE06 band edges of a bulk crystal in our DFT code (2 atoms): 8 s on 16 vCPUs (AMD EPYC).", "r²SCAN+rVV10 relaxation of a slab in our DFT code, 5 runs (12 to 28 atoms): 21 to 73 s each on 16 vCPUs (AMD EPYC, Intel Xeon).", "r²SCAN+rVV10 single point of a slab in our DFT code, 5 runs (12 to 28 atoms): 14 to 61 s each on 16 vCPUs (AMD EPYC, Intel Xeon).", "HSE06 band edges of PbS, at listed points and over the zone, in our DFT code (2 atoms): 9 s on 16 vCPUs (AMD EPYC).", "HSE06 band edges of PbS over the zone, without and with spin–orbit coupling, each started from r²SCAN, in our DFT code (2 atoms): 54 s on 16 vCPUs (Intel Xeon)."]}